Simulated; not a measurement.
{"film": "amorphous In–La oxide (In:La = 5:1)", "defect": "one H in an oxygen vacancy", "series": "Single H atoms in oxygen vacancies in amorphous In–La oxide (In:La = 5:1), from site to site", "method": "Plane-wave PAW DFT in our DFT code, at the one k-point (¼, ¼, ¼) and at the film's own fixed lattice. r²SCAN found the structures, with the middle of a smooth cutoff at 330 eV in the searches and then at 540 eV. HSE06, DD-PBE0 and HISS are single points at those structures, at 510 eV. DD-PBE0 has 1/ε∞ = 0.245 of exact exchange, by the film's calculated ε∞, and HISS is a double range-separated hybrid. An even number of electrons was relaxed without spin, and then tested for a lower magnetic state in r²SCAN, but in the hybrids only at saddles with a narrow gap. \"HSE06, relaxed\" is no single point, but has each structure converged again in HSE06. At each charge DFT relaxed starting structures about the site, and for a full shell that stayed there a learned potential proposed more. The lowest form at the site was taken, which needn't be the lowest in the cell. Where hops were searched, it then settled, step by step, into any lower minimum that it reaches with its electrons kept, either over less than 0.2 eV or, if that minimum is no hop away, by a way no higher than its lowest hop. Values are for the settled form unless they say otherwise. Only forms with the H on metal were searched, and a hydroxyl beside trapped electrons may lie lower, as one did by 1.1 eV in r²SCAN in a cell of amorphous SnO₂. Further electrons count as the defect's if a metal within 4.2 Å of the H has a good share of them, so their trap may be a new bond beside it. Some starts at −1 moved metals, an O or the H by 1 to 3 Å to make room for one, and how fast such a form arises is unknown. The learned potential followed up only the first round of those starts, and only where that gave a new or lower form. A hop moves an O or H by over 1.5 Å to another site, or changes what an H is bonded to. It keeps any trapped electrons at every minimum and saddle on its way, and in r²SCAN has a barrier back of at least 0.15 eV. Its barrier is r²SCAN's highest saddle over the start, with no zero-point energy or correction for images. Where it has several, those within 0.1 eV of that one were tested too, and some lower ones, as where its prefactor is large. Its rate adds the waiting time over any of them that lengthens the wait by a quarter or more in some method. An untested one may still be the slowest. A rate is along that one way, and counts no time in any minimum but the start. A hop's end may fall further. A single hop may be undone, so these aren't the activation energies of diffusion. Climbing-image nudged elastic bands (NEBs) ran towards the likeliest neighbouring minima. A saddle was sought at each hump, and any that converged was relaxed down both sides, until saddles, or NEBs with no hump, joined the two ends, or a few rounds had run. The lowest hops found are given, with each sort of end in turn. Rates are from harmonic transition-state theory with quantum modes and no thermal expansion, times Skodje and Truhlar's tunnelling factor for a parabolic barrier. A prefactor is one saddle's rate divided by exp(−barrier/kT), so it includes the zero-point energy, which the barrier leaves out. Every method's rate has r²SCAN's prefactor, in which any other mode within 15 cm⁻¹ of zero counts as 15. The modes are the whole cell's, at the lower cutoff. Structures and charges are r²SCAN's. A metal counts as bonded to O and to H within 2.65 and 2.45 Å for In and 3.2 and 2.9 Å for La. A bond to O is broken or made if it passes that by 0.15 Å on both sides. Coordinates are in Å from the O, the vacant site, the H or the middle of two H.", "film's_making": "The film is modelled by 6 cubic and periodic cells of 150 atoms, with no surface and no hydrogen of their own. They're fully oxidised (In at +3, La at +3), so no cation dopes them, and they have no carriers. A learned potential cooled each from a melt, at 30 K/ps from 1,900 to 700 K, at no pressure. Its cations began mixed at random, and cells so small can't show whether they would separate. r²SCAN relaxed the cells to zero pressure, though a cube keeps a shear stress, mostly of 1 to 2 GPa, and aged them: it put a vacancy (neutral, and +2) or a proton at each O, or a hydride beside each metal atom, relaxed, undid that and relaxed again, and kept forms that were over 0.04 eV lower with no O–O or metal–metal bond. A wider search can still find lower ones. A sputtered or ALD film isn't made so, and its structure may differ.", "known_errors": "A random sample of defects was repeated, across some tens of amorphous oxides of In or Sn with various other cations. At the same structures, 55 r²SCAN barriers differed in VASP by 0.04 eV (root mean square; 5% of their mean). Against the RPA at the same structures, 227 barriers differed by 14% of their mean in r²SCAN, 8% in HSE06, 7% in DD-PBE0 and 18% in HISS (root mean squares). On average r²SCAN's were 7% lower, and HISS's 7% higher. The following tests are of the same methods in amorphous In–Ga–Zn oxides, and not in this film. At 34 sites r²SCAN's search was repeated with twice the effort and another seed. Of their 50 lowest barriers, 37 stayed within 0.05 eV. The rest moved by a median of 24%, and three several-fold, mostly as the defect began in another form. At the full cutoff and with opposite finite differences, 12 hops' r²SCAN prefactors moved by 0.08 of a decade (root mean square; 20%), but the harmonic approximation itself wasn't tested. Converged again in cells eight times as large, in r²SCAN at the lower cutoff, 61 barriers moved by 0.10 eV (root mean square; 12% of their mean), and most where the defect rearranges the film widely. Nine more had saddles whose filled level lay over r²SCAN's conduction edge or within 0.3 eV of it, and at least four of those ionised. Even with their electrons kept at the defect, the nine fell by 25% on average (17% in HSE06 at those structures), and two by over 75%.", "lab_check": "Nothing that this method gives for defects in this film has been checked against measurements. Against six measured amorphous oxides with Sn or Mg, HSE06's gaps were on average 31% too narrow, and HISS's and DD-PBE0's 12 and 15% off (root mean squares). What follows is of the same method in oxides of In, Ga and Zn alone. We found no measured barrier or rate that is known to be this defect's, so these values are unchecked. Models of films' anneals and transistors' drift that were built on like calculations have missed their tests against measurements.", "cell": {"atoms": "In50 La10 O90", "side_Å": 12.79, "film's_density_g/cm³": 6.82}, "site": "cell 2, site 135 (In2La2), an O that was chosen at random, apart from its cell's others", "charges": [{"charge": "+1", "start": {"vacant_O_site_in_the_perfect_film": {"its_metals_(and_how_many_O_each_has)": "In at 2.05 Å (4 O), In at 2.10 Å (5 O), La at 2.66 Å (6 O), La at 2.76 Å (7 O)", "Bader_charge_e": -1.29, "electron's_potential_energy_over_the_mean_at_O_eV": -0.32}, "hydrogen_is": "H on metal", "hydrogen": [{"nearest_O_Å": 2.796, "its_metals": "In at 1.78 Å (3 O), La at 2.78 Å (6 O)", "Bader_charge_e": -0.44}]}, "search": "49 relaxations at neighbouring places, 31 NEBs and 38 saddles", "hops": [{"hop": "from H on metal to a hydroxyl", "saddles_on_the_way": 2, "H_moves_Å": [2.61], "film's_change": {"furthest_move": "In by 1.25 Å", "move_over_0.5_Å": "2 In and 6 O", "bonds_broken": "6 In–O", "bonds_made": "4 In–O and 1 La–O"}, "saddle": {"its_unstable_mode_moves_most": "H", "hydrogen": [{"nearest_O_Å": 1.561, "its_metals": "In at 1.93 Å (3 O), In at 2.07 Å (4 O), La at 2.83 Å (5 O), La at 2.90 Å (8 O)", "Bader_charge_e": -0.18}], "atoms_within_3.5_Å_of_the_moving_H_xyz": "H 0.00 0.00 0.00; O -0.30 -0.53 -1.44; In -0.35 1.66 0.91; In 2.05 -0.25 0.04; O -0.26 2.53 -1.00; La -0.64 -2.56 1.02; O 1.49 -2.46 -0.11; La -2.27 1.00 -1.50; O 2.45 2.09 0.10; O -2.45 1.96 0.94; In 1.13 -0.42 -3.14; O 2.81 -0.09 -1.88", "imaginary_wavenumber_cm⁻¹": 1077}, "end": {"hydrogen_is": "a hydroxyl", "hydrogen": [{"nearest_O_Å": 1.02, "next_O_Å": 1.62, "between_those_O_Å": 2.64, "nearest_O's_metals": "In at 2.23 Å (6 O), In at 2.26 Å (6 O), La at 2.62 Å (8 O), La at 3.13 Å (6 O)", "Bader_charge_e": 0.59}], "trapped_electrons": {"of_the_highest_filled_level": "In with 3 O has 18% (and gains 0.66 e), In with 3 O has 13% (and gains 0.49 e)", "closest_of_those_metals": "In–In at 2.81 Å, against 3.34 in the perfect film"}}, "end_over_the_start_eV": {"r²SCAN": -0.23, "HSE06": -0.28, "DD-PBE0": -0.28, "HISS": -0.15, "HSE06, relaxed": -0.25}, "barrier_eV": {"r²SCAN": 1.5, "HSE06": 1.6, "DD-PBE0": 1.61, "HISS": 1.86, "HSE06, relaxed": 1.62}, "barrier's_range_across_methods": {"eV": 0.36, "percent_of_their_mean": 22}, "zero-point_change_eV": -0.07, "rates": {"100 °C": {"prefactor_THz": 190.0, "log10_of_the_rate_per_second": {"r²SCAN": -6.0, "HSE06": -7.4, "DD-PBE0": -7.4, "HISS": -10.9, "HSE06, relaxed": -7.6}, "range_in_decades": 4.9, "H's_rate_over_D's": 2.6}, "250 °C": {"prefactor_THz": 89.0, "log10_of_the_rate_per_second": {"r²SCAN": -0.5, "HSE06": -1.5, "DD-PBE0": -1.5, "HISS": -4.0, "HSE06, relaxed": -1.6}, "range_in_decades": 3.5, "H's_rate_over_D's": 1.9}, "400 °C": {"prefactor_THz": 66.0, "log10_of_the_rate_per_second": {"r²SCAN": 2.6, "HSE06": 1.8, "DD-PBE0": 1.8, "HISS": -0.1, "HSE06, relaxed": 1.7}, "range_in_decades": 2.7, "H's_rate_over_D's": 1.7}}}, {"hop": "from H on metal to a hydroxyl", "saddles_on_the_way": 2, "H_moves_Å": [2.79], "film's_change": {"furthest_move": "In by 1.32 Å", "move_over_0.5_Å": "4 In and 10 O", "bonds_broken": "8 In–O and 1 La–O", "bonds_made": "6 In–O and 2 La–O"}, "saddle": {"its_unstable_mode_moves_most": "H", "hydrogen": [{"nearest_O_Å": 1.653, "its_metals": "In at 1.92 Å (3 O), In at 2.00 Å (4 O)", "Bader_charge_e": -0.14}], "atoms_within_3.5_Å_of_the_moving_H_xyz": "H 0.00 0.00 0.00; O 0.95 1.22 -0.59; In -1.82 0.54 0.29; In 0.08 -1.85 -0.74; O -1.81 1.25 -1.67; O 1.56 -2.24 0.78; O -1.26 2.01 1.57; In 0.25 2.96 0.45; O 1.15 -1.32 -2.46; O -1.79 -1.80 -2.03; O 0.53 0.41 3.21; La 0.38 1.67 -2.94; In 3.06 1.37 -0.67", "imaginary_wavenumber_cm⁻¹": 1026}, "end": {"hydrogen_is": "a hydroxyl", "hydrogen": [{"nearest_O_Å": 0.967, "next_O_Å": 2.47, "between_those_O_Å": 2.84, "nearest_O's_metals": "In at 2.19 Å (5 O), In at 2.24 Å (6 O), La at 2.67 Å (9 O)", "Bader_charge_e": 0.57}], "trapped_electrons": {"of_the_highest_filled_level": "In with 3 O has 21% (and gains 0.70 e), In with 4 O has 12% (and gains 0.44 e)", "closest_of_those_metals": "In–In at 2.93 Å, against 3.34 in the perfect film"}}, "end_over_the_start_eV": {"r²SCAN": -0.34, "HSE06": -0.38, "DD-PBE0": -0.38, "HISS": -0.22, "HSE06, relaxed": -0.37}, "barrier_eV": {"r²SCAN": 1.51, "HSE06": 1.55, "DD-PBE0": 1.57, "HISS": 1.81, "HSE06, relaxed": 1.58}, "barrier's_range_across_methods": {"eV": 0.3, "percent_of_their_mean": 19}, "zero-point_change_eV": -0.03, "rates": {"100 °C": {"prefactor_THz": 6.4, "log10_of_the_rate_per_second": {"r²SCAN": -7.6, "HSE06": -8.2, "DD-PBE0": -8.3, "HISS": -11.6, "HSE06, relaxed": -8.5}, "range_in_decades": 4.0, "H's_rate_over_D's": 2.4}, "250 °C": {"prefactor_THz": 3.6, "log10_of_the_rate_per_second": {"r²SCAN": -2.0, "HSE06": -2.4, "DD-PBE0": -2.5, "HISS": -4.8, "HSE06, relaxed": -2.6}, "range_in_decades": 2.9, "H's_rate_over_D's": 1.8}, "400 °C": {"prefactor_THz": 2.9, "log10_of_the_rate_per_second": {"r²SCAN": 1.2, "HSE06": 0.8, "DD-PBE0": 0.7, "HISS": -1.1, "HSE06, relaxed": 0.7}, "range_in_decades": 2.2, "H's_rate_over_D's": 1.6}}}, {"hop": "from H on metal to a hydroxyl", "saddles_on_the_way": 2, "H_moves_Å": [2.58], "film's_change": {"furthest_move": "O by 1.56 Å", "move_over_0.5_Å": "9 O and 3 In", "bonds_broken": "9 In–O and 1 La–O", "bonds_made": "6 In–O and 1 La–O"}, "saddle": {"its_unstable_mode_moves_most": "H", "hydrogen": [{"nearest_O_Å": 1.631, "its_metals": "In at 1.90 Å (3 O), La at 2.75 Å (6 O)", "Bader_charge_e": -0.1}], "atoms_within_3.5_Å_of_the_moving_H_xyz": "H 0.00 0.00 0.00; O 0.76 0.63 1.30; In -1.45 0.77 -0.96; In 0.46 -1.52 -1.98; O -1.03 2.38 0.23; La 0.91 -1.80 1.88; O 1.90 -1.95 -0.49; O 1.34 1.58 -1.97; In -0.83 1.66 2.35; O -1.07 -0.81 2.88; In 0.58 3.18 -0.80; In 2.50 1.70 1.72", "imaginary_wavenumber_cm⁻¹": 1108}, "end": {"hydrogen_is": "a hydroxyl", "hydrogen": [{"nearest_O_Å": 0.972, "next_O_Å": 2.4, "between_those_O_Å": 3.32, "nearest_O's_metals": "In at 2.09 Å (5 O), In at 2.30 Å (6 O), La at 2.59 Å (6 O)", "Bader_charge_e": 0.57}], "trapped_electrons": {"of_the_highest_filled_level": "In with 3 O has 20% (and gains 0.69 e), In with 4 O has 13% (and gains 0.44 e)", "closest_of_those_metals": "In–In at 2.88 Å, against 3.34 in the perfect film"}}, "end_over_the_start_eV": {"r²SCAN": -0.36, "HSE06": -0.44, "DD-PBE0": -0.44, "HISS": -0.3, "HSE06, relaxed": -0.42}, "barrier_eV": {"r²SCAN": 1.52, "HSE06": 1.55, "DD-PBE0": 1.56, "HISS": 1.78, "HSE06, relaxed": 1.56}, "barrier's_range_across_methods": {"eV": 0.26, "percent_of_their_mean": 16}, "zero-point_change_eV": -0.04, "rates": {"100 °C": {"prefactor_THz": 13.0, "log10_of_the_rate_per_second": {"r²SCAN": -7.5, "HSE06": -7.8, "DD-PBE0": -7.9, "HISS": -11.0, "HSE06, relaxed": -8.0}, "range_in_decades": 3.5, "H's_rate_over_D's": 2.8}, "250 °C": {"prefactor_THz": 6.6, "log10_of_the_rate_per_second": {"r²SCAN": -1.9, "HSE06": -2.1, "DD-PBE0": -2.2, "HISS": -4.4, "HSE06, relaxed": -2.2}, "range_in_decades": 2.5, "H's_rate_over_D's": 1.9}, "400 °C": {"prefactor_THz": 5.0, "log10_of_the_rate_per_second": {"r²SCAN": 1.3, "HSE06": 1.1, "DD-PBE0": 1.0, "HISS": -0.7, "HSE06, relaxed": 1.0}, "range_in_decades": 1.9, "H's_rate_over_D's": 1.7}}}]}], "note_on_the_runs": "A run of rough relaxations has up to four, with the time of all and the steps of the longest.", "run_times": ["rough r²SCAN relaxations of a search, in our DFT code, 17 runs (150 atoms): 400 to 1,793 s each on 4 vCPUs (AMD EPYC, Intel Xeon).", "rough r²SCAN bands, with their saddles and descents, in our DFT code, 31 runs (150 atoms): 160 to 4,947 s each on 4 vCPUs (AMD EPYC, Intel Xeon).", "r²SCAN saddle search and single point, in our DFT code, 3 runs (150 atoms): 375 to 454 s each on 8 vCPUs (Intel Xeon).", "single points in HSE06, DD-PBE0, HISS, with the search for lower states, in our DFT code, 6 runs (150 atoms): 36 to 65 s each on one H100.", "HSE06 saddle search and single point, in our DFT code, 3 runs (150 atoms): 34 to 42 s each on one H100.", "r²SCAN relaxation and single point, in our DFT code, 3 runs (150 atoms): 377 to 808 s each on 8 vCPUs (Intel Xeon).", "HSE06 relaxation and single point, in our DFT code, 3 runs (150 atoms): 22 to 44 s each on one H100.", "the whole cell's rough r²SCAN force constants, by finite differences, in our DFT code, 4 runs (150 atoms): 164 to 175 s each on one H100."]}